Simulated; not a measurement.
{"formula": "LuSbI6", "space_group": "C2", "property": "band gap", "method": {"name": "HSE06, without phonons or spin–orbit coupling, but for the values that name the coupling", "program": "dft", "known_error": "In our tests on 31 oxides and halides of Zn, Cd, Ga, In, Ge, Sn or Sb, HSE06's gap was nearly always narrower than the measured one, by 0.55 eV on average."}, "notes": ["HSE06's band edges were sought on its k-mesh, at points where the ground state's bands lie at or near their edges, and where its own levels pointed to a narrower gap. So a place that symmetry doesn't fix is usually taken from those bands, and is only rough.", "The change that spin–orbit coupling makes to the gap is from HSE06 made self-consistent with it.", "Coordinates of k are in the reciprocal axes of the conventional cell."], "values": {"band_gap_eV": 3.02, "gap_type": "indirect", "valence_top_at": "near k = (0.21, 0.21, 0.18)", "conduction_bottom_at": "zone-boundary point k = (0.5, 0.5, −0.5)", "least_direct_gap_eV": 3.12, "least_direct_gap_at": "near k = (0.23, 0, 0.3)", "band_gap_with_spin_orbit_eV": 2.72, "least_direct_gap_with_spin_orbit_eV": 2.8}, "structure": {"cell": {"a": 7.424, "b": 12.857, "c": 7.347, "beta": 109.47}, "sites": [["Lu", "2a", 0, 0, 0], ["Sb", "2a", 0, 0.3333, 0], ["I", "4c", 0.24, 0.1635, 0.253], ["I", "4c", 0.2441, 0.9977, 0.7514], ["I", "4c", 0.2482, 0.8385, 0.2492]], "relaxed_in": "r²SCAN+rVV10", "starting_structure": "a guess, made by putting other elements into another crystal's structure, and relaxing or resizing it with learned potentials"}, "ground_state": {"method": "r²SCAN+rVV10", "program": "dft", "energy_above_hull_meV_per_atom": 3, "band_gap_eV": 2.61, "band_gap_with_spin_orbit_eV": 2.34, "magnetic_order": "none"}, "run_times": {"this_property": ["HSE06 single point with band energies, 2 runs (8 atoms): 27 s (18 k-points, bands at 5 k-points) and 40 s (3×3×3 k-mesh, bands at 9 k-points) on 16 vCPUs (Intel Xeon).", "HSE06+SOC single point with band energies (8 atoms, 18 k-points, bands at 5 k-points): 2.5 min on 32 vCPUs (Intel Xeon).", "Together these used 96 vCPU-minutes."]}}